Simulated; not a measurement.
{"formula": "La13Gd3O24", "space_group": "C2", "property": "Bader charges", "method": {"name": "r²SCAN, with Bader's analysis of the density", "program": "our DFT code", "known_error": "In our tests on over 100 crystals, our DFT code's and VASP's mean charges of an element differed by 0.01 e in the median, and by about 0.3 e at most, in perchlorates, where our DFT code's match a calculation with all the electrons."}, "notes": ["A Bader charge is not an oxidation state: in a salt it's usually smaller, and in an alloy it also counts how the atoms share the space.", "Our own script averages the atoms' charges, and gives any maximum of the density on a bond between two like atoms of a non-metal or metalloid to those atoms.", "The remaining notes are on the crystal's structure and ground state.", "The gap in r²SCAN is typically 20 to 30% too narrow, by our tests.", "r²SCAN can choose the wrong magnetic order, or give one to a crystal that really has none."], "caution": "The crystal's structure or ground state is in some doubt; see the notes after the results.", "values": {"mean_charges_e": {"La": 2.1, "Gd": 2.12, "O": -1.4}, "mean_basin_volumes_Å3": {"La": 20.0, "Gd": 15.9, "O": 17.0}}, "structure": {"cell": {"a": 15.914, "b": 11.255, "c": 11.277, "beta": 134.92}, "sites": [["La", "2a", 0, 0, 0], ["La", "2a", 0, 0.4972, 0], ["La", "2b", 0, 0.0515, 0.5], ["La", "4c", 0.0045, 0.7734, 0.7559], ["La", "4c", 0.0058, 0.2796, 0.7512], ["La", "4c", 0.2204, 0.5272, 0.4723], ["La", "4c", 0.2484, 0.2778, 0.7216], ["La", "4c", 0.2492, 0.7745, 0.779], ["Gd", "2b", 0, 0.5575, 0.5], ["Gd", "4c", 0.2199, 0.0256, 0.9707], ["O", "4c", 0.0974, 0.4093, 0.4926], ["O", "4c", 0.1025, 0.6477, 0.2123], ["O", "4c", 0.1031, 0.1473, 0.9883], ["O", "4c", 0.1031, 0.9046, 0.7172], ["O", "4c", 0.1271, 0.1387, 0.4789], ["O", "4c", 0.1279, 0.9152, 0.276], ["O", "4c", 0.1305, 0.6265, 0.7777], ["O", "4c", 0.1327, 0.6741, 0.5146], ["O", "4c", 0.1338, 0.4204, 0.983], ["O", "4c", 0.1382, 0.3761, 0.2618], ["O", "4c", 0.1443, 0.8831, 0.02], ["O", "4c", 0.1459, 0.1674, 0.7699]], "relaxed_in": "r²SCAN", "starting_structure": "a guess, made by putting other elements into another crystal's structure, and relaxing or resizing it with learned potentials"}, "ground_state": {"method": "r²SCAN", "program": "our DFT code", "energy_above_hull_meV_per_atom": 10, "magnetic_order": "ferrimagnetic", "kind_of_order_is_decided_in_this_method": false}, "notes_on_the_results": {"notes": ["The remaining notes are on the crystal's structure and ground state.", "The magnetic order is undecided, since the lowest states are too close to rank with confidence."]}, "run_times": {"this_property": ["Our DFT code, r²SCAN single point with Bader charges (40 atoms, 72 k-points, spin-polarised): 3.6 min on 16 vCPUs (AMD EPYC)."]}}